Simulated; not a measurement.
{"material": "Fd-3m Lu₂Ti₂O₇(110) on Pm-3m CsCl(110)", "family": "junctions of semiconductors and insulators", "design": {"substrate": "CsCl", "film": "Lu2Ti2O7", "fit": 1}, "method": "One abrupt interface between two stoichiometric slabs in vacuum, at 0 K, with the film strained to the substrate. Indices are on the axes of each space group's standard setting. Each crystal was relaxed beforehand in r²SCAN+rVV10 in VASP. The learned potential PET-MAD ranked its faces and endings, and with D3 chose the arrangement, and but for magnetic metals and some other magnets set the film's thinning and inner displacements and each slab's far face, which DFT holds as they are. r²SCAN+rVV10 in our DFT code (PAW, 480 eV, dipole correction) relaxed up to 6 Å on each side of the interface, and the same atoms of each slab alone, for up to three pairs of endings. The values are those of the pair with the highest work of separation less the cost of its two cuts, which is the potential's less what the bare slabs gain in DFT. Band edges are those of the unstrained bulk crystals in HSE06, plus any spin–orbit shift from r²SCAN in VASP, lined up by the atoms' potentials in each slab's middle, and followed to the interface along any field there.", "check_against_measurements": {"summary": "The valence offsets were compared with published measurements on 103 pairs, whatever face was measured, and the conduction offsets on 40, many of them derived from measured gaps. They were 0.91 and 0.93 eV off (root mean square). Half of the valence offsets were within 0.38 eV, but 19 missed by over 1 eV, and the worst by 3.9 eV. Sorted afterwards, those with a face that is said to be made neutral by a partly filled plane, or with a warning of a field, did no better than predicting no change, and those with a gap of over 6 eV were about 1.2 eV off. The work and the dipole are unchecked. About a fifth of the library was added after this comparison: most of its magnets, ordered alloys and semimetals, every crystal of over 24 atoms, and those with Pr, Nd or a noble gas.", "properties": {"valence offset": {"bar": "missed, with a mean error in a change of 0.92 eV, against a bar of 0.35 and 1.76 for predicting no change", "least_change_taken_as_resolved": "0.95 eV"}, "conduction offset": {"bar": "missed, with a mean error in a change of 0.70 eV, against a bar of 0.35 and 1.42 for predicting no change", "least_change_taken_as_resolved": "0.95 eV"}}}, "known_limit": "Where our DFT code holds a lanthanide's 4f shell in the core, it uses pslibrary's PAW files with an added f projector. That projector was set by agreement with VASP, so a repeat in VASP isn't wholly independent.", "warnings": ["The 4f electrons of Lu are held in the core, as for a trivalent atom, by pslibrary's PAW files with an added f projector that was set by agreement with VASP.", "Nothing tests how far the two crystals would react in time, or whether this interface could be grown. Other faces, endings or oxygen contents can give very different values."], "caution": "Some of these results are doubtful; see the notes after them.", "substrate": {"formula": "CsCl", "space_group": "Pm-3m", "lattice_lengths_A": [4.092, 4.092, 4.092], "face": "(110)", "cells_in_the_ending": 1, "outer_planes_before_relaxing": "CsCl, CsCl at 2.9 Å", "on_the_relaxed_bare_face": "each element's outermost atom lies at a depth of 0.0 Å for Cs and 0.0 Å for Cl", "hse06_gap_eV": 6.59, "r2scan_rvv10_gap_without_spin_orbit_coupling_eV": 5.82, "spin_orbit_coupling_included": true, "bare_ionisation_energy_eV": 6.47, "bare_electron_affinity_eV": -0.12}, "film": {"formula": "Lu2Ti2O7", "space_group": "Fd-3m", "lattice_lengths_A": [9.937, 9.937, 9.937], "face": "(110)", "cells_in_the_ending": 1, "outer_planes_before_relaxing": "LuTiO₂, O₂ at 0.6 Å, Lu₂Ti₂O₆ at 2.0 Å (the cut goes through a plane of Lu₂Ti₂O₄, and leaves it partly filled, with LuTiO₂)", "on_the_relaxed_bare_face": "each element's outermost atom lies at a depth of 0.0 Å for O, 0.3 Å for Ti and 0.3 Å for Lu", "note": "The lattice lengths are the unstrained crystal's, and the bare levels the strained film's.", "hse06_gap_eV": 4.27, "r2scan_rvv10_gap_without_spin_orbit_coupling_eV": 3.05, "spin_orbit_coupling_included": true, "bare_ionisation_energy_eV": 7.14, "bare_electron_affinity_eV": 2.87}, "fit": "1 cell of Lu₂Ti₂O₇(110) on 3 of CsCl(110), with [1-10] along [1-11], in 71.1 Å² and 174 atoms; the film is strained by +0.9% and +0.9% in the plane and −0.4% along its normal", "values": {"valence_offset_eV": -0.37, "conduction_offset_eV": -2.69, "work_of_separation_J_per_m2": 0.53, "shortest_distance_across_A": 2.61, "interface_dipole_eV": 0.3, "alignment": "staggered (type II), with the lower conduction edge in Lu₂Ti₂O₇ and the higher valence edge in CsCl"}, "standard_errors": {}, "definitions": {"valence_offset_eV": "The film's valence edge less the substrate's.", "conduction_offset_eV": "The film's conduction edge less the substrate's.", "work_of_separation_J_per_m2": "The energy to part the interface into two relaxed slabs, with the film still strained.", "shortest_distance_across_A": "The shortest distance between an atom of the substrate and one of the film.", "interface_dipole_eV": "How far joining raises the film's levels against the substrate's, from where a common vacuum level puts them."}, "search": ["the learned potential PET-MAD, with D3's dispersion, relaxed 32 placings, and has a work of separation of 0.57 J/m² for this one", "CsCl ends, before relaxing and in one cell of its face, in CsCl, CsCl at 2.9 Å", "Lu₂Ti₂O₇ ends, before relaxing and in one cell of its face, in LuTiO₂, O₂ at 0.6 Å, Lu₂Ti₂O₆ at 2.0 Å (the cut goes through a plane of Lu₂Ti₂O₄, and leaves it partly filled, with LuTiO₂)"], "other_endings": [], "bonding": "shortest distance across 2.61 Å (Lu–Cl, the film's atom first); contacts within 1.17 times their covalent radii and 0.7 Å of both atoms' shortest: Lu–Cl 1.4 per nm² at 2.61 Å, Ti–Cl 1.4 per nm² at 2.61 Å, O–Cs 9.9 per nm² at 3.01–3.62 Å", "structure": {"cell_A": [[4.092, 5.788, 0.0], [-8.185, 5.788, 0.0], [0.0, 0.0, 56.0]], "symbols": "Cs Cl Cs Cl Cs Cl Cs Cl Cs Cl Cs Cl Cs Cl Cs Cl Cs Cl Cs Cl Cs Cl Cs Cl Cs Cl Cs Cl Cs Cl Cs Cl Cs Cl Cs Cl Cs Cl Cs Cl Cs Cl O O Lu Ti O O Lu Lu Ti Ti O O O O O O O O O O Lu Lu Ti Ti O O O O Lu Lu Ti Ti O O O O O O O O O O Lu Lu Ti Ti O O O O Lu Lu Ti Ti O O O O O O O O O O Lu Lu Ti Ti O O O O Lu Lu Ti Ti O O O O O O O O O O Lu Lu Ti Ti O O O O Lu Lu Ti Ti O O O O O O O O O O Lu Lu Ti Ti O O O O Lu Lu Ti Ti O O O O O O O O Lu Ti O O", "substrate_atoms": 42, "positions_from_the_learned_potential_A": [[-8.18, 5.79, 7.35], [-2.05, 8.68, 7.37], [-4.08, 8.69, 10.23], [-6.14, 5.79, 10.21], [-4.09, 5.79, 13.14], [-2.05, 8.68, 13.14], [-4.09, 8.68, 16.04], [-2.05, 5.79, 16.04], [-4.09, 5.79, 18.93], [-2.05, 8.68, 18.93], [-4.08, 8.74, 21.84], [-2.1, 5.78, 21.73], [-4.2, 5.93, 24.6], [-1.39, 8.07, 24.78], [0.0, 5.79, 7.35], [-6.14, 8.68, 7.37], [0.01, 2.9, 10.23], [2.04, 5.79, 10.21], [0.0, 0.0, 13.14], [-6.14, 8.68, 13.14], [-0.0, 2.89, 16.04], [-6.14, 5.79, 16.04], [0.0, 0.0, 18.93], [2.05, 2.89, 18.93], [0.0, 2.89, 22.05], [-6.13, 5.74, 21.8], [-3.65, 10.31, 26.2], [-6.07, 8.57, 24.75], [-4.09, 5.79, 7.35], [-2.05, 2.89, 7.37], [-4.08, 2.9, 10.23], [-2.05, 5.79, 10.21], [-0.0, 5.79, 13.14], [-2.05, 2.89, 13.14], [0.0, 8.68, 16.04], [2.05, 5.79, 16.04], [-0.0, 5.79, 18.93], [-2.05, 2.89, 18.93], [0.05, 8.63, 21.78], [2.06, 5.8, 21.84], [1.02, 5.87, 25.19], [-1.85, 3.66, 25.11], [-0.77, 1.12, 48.65], [1.07, 3.73, 48.65], [-4.81, 10.29, 48.32], [0.95, 1.87, 48.37], [-5.19, 7.92, 48.18], [-6.81, 5.63, 48.19], [0.24, 4.52, 46.69], [-1.79, 1.64, 46.68], [-4.1, 7.51, 46.74], [-6.05, 4.74, 46.75], [2.42, 5.16, 46.63], [-1.74, 3.76, 46.71], [-4.35, 5.61, 46.85], [-3.16, 9.11, 47.19], [0.55, 2.15, 46.64], [0.09, 6.81, 46.85], [-5.04, 8.05, 45.29], [-2.63, 6.94, 45.47], [-0.93, 9.34, 45.48], [-6.88, 5.44, 45.29], [-3.0, 4.66, 45.32], [3.14, 4.65, 44.72], [1.18, 1.7, 44.83], [-0.74, 7.4, 45.31], [-0.61, 1.19, 44.61], [1.05, 7.88, 44.66], [-0.6, 5.55, 44.66], [1.06, 3.56, 44.6], [-5.87, 4.43, 43.24], [-3.74, 7.43, 43.23], [-1.91, 1.73, 43.19], [0.12, 4.61, 43.2], [-3.85, 5.25, 43.31], [-3.85, 9.6, 43.17], [1.9, 5.53, 43.17], [-1.44, 3.55, 43.15], [-1.5, 7.94, 43.26], [-6.24, 6.94, 43.25], [1.04, 7.94, 41.75], [-0.67, 1.2, 41.75], [1.05, 3.61, 41.75], [-0.68, 5.54, 41.75], [-4.93, 10.36, 41.46], [-2.89, 4.58, 41.46], [-0.84, 7.47, 41.46], [-6.98, 7.47, 41.46], [-2.72, 6.99, 41.18], [-5.1, 7.94, 41.18], [-6.82, 5.54, 41.18], [-5.09, 3.61, 41.18], [0.18, 4.57, 39.71], [-1.86, 1.68, 39.71], [-3.91, 7.47, 39.71], [-5.96, 4.57, 39.71], [2.22, 5.3, 39.71], [-1.86, 3.85, 39.71], [-4.27, 5.56, 39.71], [-3.55, 9.38, 39.72], [0.54, 2.13, 39.71], [-0.17, 7.01, 39.71], [-5.1, 7.94, 38.25], [-2.71, 6.99, 38.25], [-5.09, 3.61, 38.25], [-6.82, 5.54, 38.25], [-2.89, 4.57, 37.96], [-4.93, 10.36, 37.96], [-6.98, 7.47, 37.96], [-0.84, 7.47, 37.97], [-0.67, 1.2, 37.68], [1.04, 7.94, 37.68], [-0.68, 5.54, 37.68], [1.05, 3.61, 37.68], [-5.96, 4.57, 36.22], [-3.9, 7.47, 36.22], [-1.86, 1.68, 36.21], [0.18, 4.57, 36.21], [-3.92, 5.3, 36.22], [-3.9, 9.63, 36.21], [1.87, 5.56, 36.21], [-1.51, 3.59, 36.22], [-1.51, 7.92, 36.22], [-6.31, 7.01, 36.21], [1.04, 7.94, 34.75], [-0.67, 1.2, 34.75], [1.05, 3.61, 34.75], [-0.68, 5.54, 34.75], [-4.93, 10.36, 34.46], [-2.89, 4.58, 34.46], [-0.84, 7.47, 34.46], [-6.98, 7.47, 34.47], [-2.72, 6.99, 34.18], [-5.1, 7.94, 34.18], [-6.82, 5.54, 34.18], [-5.09, 3.61, 34.18], [0.28, 4.37, 32.67], [-1.81, 1.63, 32.8], [-3.95, 7.53, 32.74], [-5.99, 4.61, 32.76], [2.29, 5.25, 32.61], [-1.81, 3.8, 32.76], [-4.23, 5.54, 32.75], [-3.47, 9.35, 32.77], [0.51, 2.12, 32.64], [-0.09, 6.96, 32.68], [-5.08, 7.95, 31.25], [-2.65, 6.99, 31.33], [-5.02, 3.57, 31.33], [-6.68, 5.58, 31.29], [-2.96, 4.69, 31.19], [3.11, 4.6, 30.59], [-6.88, 7.4, 30.61], [-0.85, 7.49, 31.07], [-0.53, 1.05, 30.29], [-2.95, 2.19, 30.64], [-0.75, 5.44, 30.64], [1.07, 3.55, 30.45], [-5.81, 4.53, 29.38], [-3.81, 7.44, 29.3], [-2.03, 1.64, 29.18], [0.02, 4.74, 29.14], [-3.64, 5.18, 29.27], [-3.74, 9.6, 29.18], [1.76, 5.53, 28.96], [-1.12, 3.27, 28.72], [-1.47, 7.94, 29.28], [-6.01, 6.81, 29.08], [0.91, 7.85, 27.75], [-0.82, 5.67, 27.76], [-2.74, 4.22, 27.53], [-1.21, 7.74, 27.47], [-2.96, 7.3, 27.27], [-5.08, 3.85, 27.36]], "relaxed_positions_A": [[-8.18, 5.79, 7.35], [-2.05, 8.68, 7.37], [-4.08, 8.69, 10.23], [-6.14, 5.79, 10.21], [-4.09, 5.79, 13.14], [-2.05, 8.68, 13.14], [-4.09, 8.68, 16.04], [-2.05, 5.79, 16.04], [-4.09, 5.79, 18.93], [-2.05, 8.68, 18.93], [-4.12, 8.74, 21.78], [-2.08, 5.78, 21.77], [-4.13, 5.94, 24.54], [-1.33, 8.04, 24.81], [0.0, 5.79, 7.35], [-6.14, 8.68, 7.37], [0.01, 2.9, 10.23], [2.04, 5.79, 10.21], [0.0, 0.0, 13.14], [-6.14, 8.68, 13.14], [0.0, 2.89, 16.04], [-6.14, 5.79, 16.04], [0.0, 0.0, 18.93], [2.05, 2.89, 18.93], [0.0, 2.88, 22.01], [-6.15, 5.72, 21.84], [-3.63, 10.34, 26.14], [-6.07, 8.53, 24.77], [-4.09, 5.79, 7.35], [-2.05, 2.89, 7.37], [-4.08, 2.9, 10.23], [-2.05, 5.79, 10.21], [0.0, 5.79, 13.14], [-2.05, 2.89, 13.14], [0.0, 8.68, 16.04], [2.05, 5.79, 16.04], [0.0, 5.79, 18.93], [-2.05, 2.89, 18.93], [0.03, 8.64, 21.74], [2.06, 5.81, 21.87], [1.0, 5.81, 25.11], [-1.84, 3.62, 25.16], [-0.78, 1.14, 48.57], [1.05, 3.75, 48.57], [-4.82, 10.31, 48.24], [0.94, 1.89, 48.29], [-5.21, 7.95, 48.1], [-6.82, 5.66, 48.11], [0.23, 4.54, 46.61], [-1.81, 1.66, 46.6], [-4.11, 7.53, 46.66], [-6.06, 4.76, 46.67], [2.41, 5.18, 46.55], [-1.75, 3.78, 46.63], [-4.36, 5.64, 46.77], [-3.18, 9.14, 47.11], [0.54, 2.17, 46.56], [0.07, 6.83, 46.77], [-5.05, 8.08, 45.21], [-2.65, 6.96, 45.39], [-0.95, 9.36, 45.4], [-6.9, 5.46, 45.21], [-3.01, 4.68, 45.24], [3.12, 4.68, 44.64], [1.16, 1.72, 44.75], [-0.75, 7.42, 45.23], [-0.63, 1.21, 44.53], [1.03, 7.9, 44.58], [-0.62, 5.57, 44.58], [1.04, 3.58, 44.52], [-5.88, 4.46, 43.15], [-3.75, 7.45, 43.15], [-1.93, 1.75, 43.11], [0.1, 4.63, 43.12], [-3.86, 5.28, 43.23], [-3.87, 9.62, 43.09], [1.88, 5.56, 43.09], [-1.46, 3.58, 43.07], [-1.52, 7.96, 43.18], [-6.26, 6.96, 43.17], [1.03, 7.97, 41.66], [-0.68, 1.23, 41.67], [1.03, 3.63, 41.67], [-0.7, 5.56, 41.67], [-4.95, 10.38, 41.38], [-2.9, 4.6, 41.38], [-0.85, 7.49, 41.38], [-6.99, 7.49, 41.38], [-2.73, 7.01, 41.1], [-5.11, 7.96, 41.1], [-6.83, 5.56, 41.1], [-5.11, 3.63, 41.1], [0.17, 4.59, 39.63], [-1.87, 1.7, 39.63], [-3.92, 7.49, 39.63], [-5.97, 4.6, 39.63], [2.21, 5.32, 39.63], [-1.87, 3.87, 39.63], [-4.29, 5.58, 39.63], [-3.57, 9.4, 39.64], [0.52, 2.16, 39.63], [-0.19, 7.03, 39.63], [-5.11, 7.97, 38.17], [-2.73, 7.01, 38.17], [-5.11, 3.63, 38.17], [-6.83, 5.56, 38.17], [-2.9, 4.59, 37.88], [-4.95, 10.39, 37.88], [-6.99, 7.49, 37.88], [-0.85, 7.49, 37.89], [-0.69, 1.23, 37.6], [1.03, 7.96, 37.6], [-0.7, 5.56, 37.6], [1.03, 3.63, 37.6], [-5.97, 4.59, 36.14], [-3.92, 7.49, 36.13], [-1.88, 1.7, 36.13], [0.17, 4.6, 36.13], [-3.93, 5.32, 36.14], [-3.92, 9.66, 36.13], [1.85, 5.58, 36.13], [-1.52, 3.61, 36.14], [-1.52, 7.94, 36.14], [-6.32, 7.03, 36.13], [1.03, 7.97, 34.67], [-0.68, 1.23, 34.67], [1.03, 3.63, 34.67], [-0.7, 5.56, 34.67], [-4.95, 10.38, 34.38], [-2.9, 4.6, 34.38], [-0.85, 7.49, 34.38], [-6.99, 7.49, 34.39], [-2.73, 7.01, 34.1], [-5.11, 7.96, 34.1], [-6.83, 5.56, 34.1], [-5.11, 3.63, 34.1], [0.28, 4.33, 32.55], [-1.86, 1.65, 32.76], [-3.97, 7.55, 32.66], [-6.01, 4.63, 32.68], [2.26, 5.27, 32.55], [-1.82, 3.81, 32.71], [-4.22, 5.55, 32.69], [-3.5, 9.38, 32.7], [0.49, 2.13, 32.59], [-0.1, 7.0, 32.62], [-5.08, 7.97, 31.17], [-2.66, 7.01, 31.27], [-5.03, 3.59, 31.26], [-6.64, 5.61, 31.23], [-2.95, 4.71, 31.14], [3.1, 4.6, 30.55], [-6.87, 7.4, 30.53], [-0.86, 7.51, 31.0], [-0.52, 1.02, 30.23], [-2.93, 2.22, 30.63], [-0.76, 5.44, 30.62], [1.07, 3.57, 30.44], [-5.79, 4.53, 29.34], [-3.78, 7.45, 29.26], [-2.03, 1.64, 29.16], [0.0, 4.76, 29.1], [-3.63, 5.2, 29.24], [-3.71, 9.6, 29.2], [1.74, 5.53, 28.97], [-1.13, 3.28, 28.71], [-1.46, 7.95, 29.24], [-5.98, 6.81, 29.03], [0.91, 7.86, 27.75], [-0.87, 5.68, 27.74], [-2.77, 4.19, 27.52], [-1.21, 7.74, 27.4], [-2.97, 7.36, 27.25], [-5.05, 3.86, 27.35]], "largest_force_eV_per_A": 0.068}, "notes_on_the_results": {"warnings": ["Lu₂Ti₂O₇'s bare levels, and so the dipole, are those of its partly filled plane, and may be far from a real surface's. So may the line-up, where the crystals hardly bond.", "The joined cell has rearranged, moving an atom of Cs in CsCl by 1.9 Å, and another search could end elsewhere.", "The crystals have begun to react or mix, and the values include that. These atoms have lost at least half of their shortest bonds to their own crystal, and are bonded to the other: 1 Cs of CsCl (from Cl to O)."]}, "run_times": ["structure search with the learned potential PET-MAD and D3 (174 atoms): 403 s on 16 vCPUs (AMD EPYC).", "r²SCAN+rVV10 potentials and edges of a bulk crystal in our DFT code (2 atoms): 5 s on 16 vCPUs (AMD EPYC).", "HSE06 band edges of a bulk crystal in our DFT code (2 atoms): 5 s on 16 vCPUs (AMD EPYC).", "r²SCAN+rVV10 potentials and edges of a bulk crystal in our DFT code (22 atoms): 30 s on 16 vCPUs (AMD EPYC).", "HSE06 band edges of a bulk crystal in our DFT code (22 atoms): 35 s on 60 vCPUs (AMD EPYC).", "r²SCAN+rVV10 relaxation of a slab in our DFT code, 3 runs (132 to 174 atoms): 372 to 3,959 s each on 16 vCPUs (AMD EPYC, Intel Xeon).", "r²SCAN+rVV10 single point of a slab in our DFT code, 2 runs (132 to 174 atoms): 273 to 1,317 s each on 16 vCPUs (Intel Xeon).", "r²SCAN+rVV10 relaxation of a slab in our DFT code (42 atoms): 21 s on 16 vCPUs (AMD EPYC).", "r²SCAN+rVV10 single point of a slab in our DFT code (42 atoms): 21 s on 16 vCPUs (Intel Xeon)."]}